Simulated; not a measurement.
{"subject": "Segregation of Ti to the Σ5 (001) twist boundary of Mo (bcc)", "series": ["Guests at the Σ5 (001) twist boundary of Mo (bcc), in which the guest changes", "Ti at the grain boundaries of Mo (bcc), in which the boundary changes", "Ti at the Σ5 (001) twist boundary of bcc metals, in which the host changes"], "method": "Plane-wave PAW r²SCAN, at a cutoff of 450 eV, with no spin–orbit coupling, zero-point energy or entropy. The periodic cell has 164 sites and one guest for every 0.99 nm² of the boundary, 10.0 Å from its images. Its size is fixed, and its second boundary, whose atoms are held, is 13.1 Å away. The learned potential PET-MAD proposed forms at the boundary from 35 starts. r²SCAN relaxed 7 of those forms, mostly the likeliest to be lowest. The perfect crystal, in a cell of 128 sites, was searched likewise. The starts had the guest both on sites and in holes, and an atom that it replaces goes to the perfect crystal. The boundary has more symmetry than the whole cell, so some of the forms that were relaxed may be near copies. Only the lowest of any that match is listed. A guest beside a vacancy wasn't tried, and a large one may lie lower there. Relaxations ran to 0.015 eV/Å, looser than the program's default, on 4 k-points with a Gaussian smearing of 0.25 eV. Each energy is a single point on 22 k-points, at a smearing of 0.15 eV, with a search for lower electronic states, extrapolated to no smearing. In those the program solves a few k-points and interpolates to the rest, which isn't its default, and the search's trials take a coarser mesh. The other cells' meshes are about as dense. The other methods are such single points on r²SCAN's lowest structures, scaled to their own volume of Mo: PBEsol (330 eV, lengths × 0.9932) and RPBE (330 eV, lengths × 1.008). Neighbours are an element's atoms up to 1.25 times as far as its nearest. A segregation energy is a form's energy less that of the guest's lowest form in the perfect crystal, so a negative one means that the boundary binds it. Whether the guest would dissolve or precipitate isn't tested.", "known_errors": "In our tests on 14 cases in metals, twice the area moved the lowest segregation energy by 0.04 eV on average (6% of the mean size, and at most 0.20 eV), and the change in the work of separation by 0.05 eV on average (5% of the mean size, and at most 0.39 eV). Harder searches on other potentials found a form over 0.05 eV lower, in the bulk or at the boundary, in none of 40 random cases, and on the faces in 1 of 40.", "lab_check": "This sort missed its lab check, of segregation energies in metals. Differences between guests' enthalpies in one metal were off by 0.43 eV, or 139% of their measured size. The median of three of our higher-energy boundaries stood for a polycrystal. Ours is the lowest site's energy at 0 K, while a measurement is made hot, and averages over many sites.", "clean_boundary": {"method": "r²SCAN", "crystal": "bcc", "sigma": 5, "disorientation_deg": 36.87, "energy_J_m2": 2.285, "excess_volume_A": 0.18, "work_of_separation_J_m2": 4.71, "roomiest_hole_radius_A": 2.09, "roomiest_hole_radius_in_the_bulk_A": 1.76, "repeat_in_coincidence_cells": 1, "found_by": "A search of 1,030 trials on interatomic potentials, ranked by the learned PET-MAD, varied the grains' slide, the boundary's number of atoms and its repeat, at the crystal's composition. r²SCAN relaxed the lowest candidates, and this is the lowest of those that ended soundly, or the simplest that ties with it. Another form lies within 3% of its energy."}, "in_the_perfect_crystal": [{"form": "in place of Mo", "r²SCAN": {"site_without_the_guest": {"neighbours": "14 Mo at a mean 2.91 Å", "Voronoi_volume_A3": 15.6}, "guest_to_neighbours_A": {"Mo": [2.74, 2.74, 2.74, 2.74, 2.74, 2.74, 2.74, 2.74, 3.14, 3.14, 3.14, 3.14, 3.14, 3.14]}, "guest_Voronoi_volume_A3": 15.8, "largest_move_of_the_host_A": 0.01, "guest_Bader_charge_e": 1.2}}], "at_the_boundary": [{"form": "in place of Mo, on the plane (the roomiest site)", "r²SCAN": {"site_without_the_guest": {"neighbours": "12 Mo at a mean 2.93 Å", "Voronoi_volume_A3": 17.3}, "guest_to_neighbours_A": {"Mo": [2.69, 2.69, 2.86, 2.87, 2.9, 2.91, 2.93, 2.93, 3.0, 3.0, 3.25, 3.26]}, "guest_Voronoi_volume_A3": 17.6, "largest_move_of_the_host_A": 0.11, "guest_Bader_charge_e": 1.23, "segregation_energy_eV": 0.11}}, {"form": "in place of Mo, 3.4 Å from the plane", "r²SCAN": {"site_without_the_guest": {"neighbours": "13 Mo at a mean 2.88 Å", "Voronoi_volume_A3": 15.6}, "guest_to_neighbours_A": {"Mo": [2.63, 2.63, 2.73, 2.74, 2.76, 2.77, 2.8, 2.8, 3.13, 3.13, 3.15, 3.15, 3.16]}, "guest_Voronoi_volume_A3": 15.9, "largest_move_of_the_host_A": 0.06, "guest_Bader_charge_e": 1.16, "segregation_energy_eV": 0.16}}, {"form": "in place of Mo, 3.4 Å from the plane", "r²SCAN": {"site_without_the_guest": {"neighbours": "14 Mo at a mean 2.91 Å", "Voronoi_volume_A3": 15.8}, "guest_to_neighbours_A": {"Mo": [2.69, 2.71, 2.71, 2.74, 2.77, 2.77, 2.83, 2.91, 3.01, 3.08, 3.11, 3.14, 3.15, 3.17]}, "guest_Voronoi_volume_A3": 15.9, "largest_move_of_the_host_A": 0.1, "guest_Bader_charge_e": 1.21, "segregation_energy_eV": 0.19}}, {"form": "in place of Mo, 1.7 Å from the plane", "r²SCAN": {"site_without_the_guest": {"neighbours": "9 Mo at a mean 2.83 Å", "Voronoi_volume_A3": 17.0}, "guest_to_neighbours_A": {"Mo": [2.61, 2.64, 2.67, 2.76, 2.88, 2.95, 3.0, 3.01, 3.13, 3.2, 3.21, 3.24]}, "guest_Voronoi_volume_A3": 17.3, "largest_move_of_the_host_A": 0.1, "guest_Bader_charge_e": 1.19, "segregation_energy_eV": 0.24}}, {"form": "in place of Mo, 1.9 Å from the plane (the tightest site)", "r²SCAN": {"site_without_the_guest": {"neighbours": "13 Mo at a mean 2.87 Å", "Voronoi_volume_A3": 15.3}, "guest_to_neighbours_A": {"Mo": [2.67, 2.67, 2.68, 2.69, 2.69, 2.69, 2.8, 2.8, 3.04, 3.06, 3.06, 3.25, 3.25]}, "guest_Voronoi_volume_A3": 15.4, "largest_move_of_the_host_A": 0.03, "guest_Bader_charge_e": 1.13, "segregation_energy_eV": 0.37}}], "lowest_form": {"segregation_energy_eV": {"r²SCAN": 0.11, "PBEsol": 0.18, "RPBE": 0.12}, "agreement": "The methods agree on the sign. In r²SCAN, PBEsol and RPBE the guest prefers the bulk. They span 0.07 eV, or 39% of the largest."}, "cohesion": {"method": "The cell is parted at the weakest cut that was found for the clean boundary (others may be as weak) by 13 Å of vacuum, with a dipole correction, and relaxed. The change in the work of separation is the guest's energy on the faces less that in its lowest form at the boundary (Rice and Wang's measure), so a positive one strengthens it and a negative one embrittles it. This is ideal brittle parting, with no plasticity, and it matters only as far as the guest gathers there. r²SCAN relaxed 5 of the potential's forms on the faces.", "lab_check": "This sort passed its lab check, of the sign of a guest's effect on cohesion in metals. Most of those measurements are loose, and the size of the change is unchecked.", "doubts": ["Some of these results are doubtful; see the notes after them."], "with_the_guest_in_its_lowest_form_on_or_just_under_either_face": {"form": "in place of Mo, 1.2 Å beneath the outermost plane of a face, though open to the vacuum", "r²SCAN": {"site_without_the_guest": {"neighbours": "8 Mo at a mean 2.79 Å"}, "guest_to_neighbours_A": {"Mo": [2.62, 2.72, 2.73, 2.78, 2.81, 3.0, 3.0, 3.19, 3.21, 3.25]}, "largest_move_of_the_host_A": 0.49, "guest_Bader_charge_e": 1.11, "change_in_work_function_eV": 0.0, "segregation_energy_eV": -0.17}, "change_in_work_of_separation_eV_per_guest": {"r²SCAN": -0.28, "PBEsol": -0.33, "RPBE": -0.26}, "at_this_coverage": {"r²SCAN": {"J_m2": -0.05, "percent_of_the_clean_work": -1.0}}, "agreement": "The methods agree on the sign. In r²SCAN, PBEsol and RPBE it lowers the work of separation of the boundary. They span 0.07 eV, or 21% of the largest."}, "with_the_guest_left_where_that_cut_finds_it": "the same form", "notes_on_the_results": {"doubts": ["The host's moves on the faces count from a stored cell, which moves by up to 0.5 Å with no guest."]}}, "structure": {"about": "The lowest form at the boundary, relaxed in r²SCAN, in Å, from the guest outwards. The boundary is normal to z.", "cell": [[9.964, 0.0, 0.0], [0.0, 9.964, 0.0], [-1.984, 1.984, 26.197]], "atoms": "Ti 0.00 0.00 0.00; Mo 1.59 -0.92 1.96; Mo -0.91 1.59 -1.97; Mo 0.54 2.01 1.96; Mo 2.02 0.53 -1.97; Mo -2.85 0.32 -0.41; Mo 0.34 -2.86 0.39; Mo -1.55 -1.78 1.73; Mo -1.77 -1.56 -1.74; Mo 2.80 1.01 0.38; Mo 1.02 2.80 -0.40; Mo -2.35 1.17 1.92; Mo 1.18 -2.35 -1.93; Mo -0.41 0.06 3.41; Mo 0.07 -0.41 -3.43; Mo -1.78 3.07 0.05; Mo 3.09 -1.81 -0.05; Mo 2.62 1.08 3.40; Mo 1.09 2.61 -3.41; Mo 0.55 -2.92 3.40; Mo -2.91 0.54 -3.41; Mo -3.97 -2.17 -0.39; Mo -2.17 -3.97 0.37; Mo -1.42 3.09 3.41; Mo 3.09 -1.42 -3.43; Mo -3.40 -0.92 3.40; Mo -0.92 -3.41 -3.41; Mo 3.44 3.21 1.73; Mo 3.23 3.42 -1.73; Mo 4.71 -0.07 1.72; Mo -3.81 2.65 -1.93; Mo 2.64 -3.82 1.92; Mo -0.08 4.72 -1.73; Mo -4.64 2.12 0.37; Mo 2.13 -4.66 -0.39; Mo 4.91 -0.27 -1.73; Mo -0.27 4.92 1.73; Mo 3.56 -1.90 3.41; Mo -1.89 3.56 -3.42; Mo 1.58 -0.92 5.01; Mo -0.91 1.58 -5.02; Mo 0.58 2.07 5.00; Mo 2.07 0.58 -5.01; Mo -1.42 -1.91 4.94; Mo -1.91 -1.42 -4.95; Mo 1.58 4.06 3.40; Mo 4.07 1.58 -3.42; Mo -3.40 4.06 1.93; Mo -2.40 1.07 4.98; Mo 4.07 -3.40 -1.94; Mo 1.08 -2.41 -4.99; Mo -2.37 -3.90 3.39; Mo -3.90 -2.37 -3.40; Mo -4.47 -3.02 1.91; Mo -3.02 -4.48 -1.92; Mo -4.43 2.06 3.39; Mo 2.06 -4.44 -3.40; Mo -0.41 0.07 6.56; Mo 0.08 -0.41 -6.57; Mo 4.58 0.08 4.94; Mo 0.08 4.58 -4.95; Mo 3.56 3.07 4.94; Mo 3.07 3.56 -4.95; Mo 2.58 -3.90 4.99; Mo -3.90 2.57 -4.99; Mo 4.96 -4.97 0.02; Mo -0.40 5.06 4.94; Mo 5.06 -0.41 -4.95; Mo 2.58 1.07 6.55; Mo 1.08 2.57 -6.56; Mo 0.58 -2.91 6.54; Mo -2.91 0.57 -6.55; Mo -4.39 -2.92 4.99; Mo -2.91 -4.40 -5.00; Mo -3.40 4.06 4.99; Mo 4.06 -3.40 -5.00; Mo -1.41 3.07 6.55; Mo 3.07 -1.41 -6.56; Mo -3.40 -0.92 6.54; Mo -0.92 -3.41 -6.55; Mo 4.57 5.04 3.41; Mo 5.04 4.57 -3.42; Mo 3.57 -1.92 6.55; Mo -1.91 3.57 -6.56; Mo 1.58 4.06 6.54; Mo 4.06 1.58 -6.55; Mo -2.41 -3.91 6.54; Mo -3.90 -2.41 -6.55; Mo -4.40 2.07 6.53; Mo 2.08 -4.40 -6.55; Mo 1.59 -0.92 8.15; Mo -0.92 1.59 -8.16; Mo 0.58 2.07 8.15; Mo -1.41 -1.92 8.09; Mo 2.07 0.57 -8.16; Mo -1.91 -1.41 -8.10; Mo -2.41 1.07 8.11; Mo 1.07 -2.41 -8.12; Mo 3.57 3.07 8.09; Mo 2.58 -3.91 8.11; Mo -3.91 2.57 -8.12; Mo 3.07 3.57 -8.10; Mo -0.41 5.06 8.10; Mo 5.07 -0.42 -8.11; Mo -0.37 0.08 9.70; Mo -4.41 -2.91 8.15; Mo -3.39 4.06 8.15; Mo 0.08 -0.38 -9.71; Mo -2.91 -4.41 -8.16; Mo 4.06 -3.39 -8.16; Mo -5.39 0.08 8.10; Mo 0.09 -5.40 -8.11; Mo -5.39 5.05 6.55; Mo 5.06 -5.39 -6.56; Mo 2.54 1.07 9.69; Mo 1.07 2.54 -9.70; Mo 0.58 -2.89 9.68; Mo -2.89 0.58 -9.69; Mo -1.41 3.07 9.69; Mo 3.07 -1.41 -9.69; Mo -3.40 -0.94 9.68; Mo -0.94 -3.40 -9.69; Mo 3.57 -1.92 9.68; Mo -1.91 3.57 -9.69; Mo 1.58 4.04 9.68; Mo 4.04 1.58 -9.69; Mo -2.44 -3.92 9.69; Mo -3.91 -2.45 -9.70; Mo -4.40 2.09 9.67; Mo 2.09 -4.40 -9.68; Mo -1.41 -1.92 11.15; Mo -1.91 -1.41 -11.16; Mo -2.47 0.97 11.17; Mo 0.97 -2.47 -11.18; Mo 1.73 -1.07 11.36; Mo -1.07 1.73 -11.37; Mo 0.43 2.22 11.37; Mo 2.22 0.43 -11.38; Mo 3.57 3.06 11.15; Mo 3.07 3.57 -11.16; Mo 2.51 -4.01 11.17; Mo -4.01 2.51 -11.18; Mo -5.36 5.06 9.70; Mo 5.07 -5.36 -9.71; Mo -0.35 5.16 11.17; Mo 5.17 -0.35 -11.18; Mo -5.33 0.18 11.17; Mo 0.18 -5.33 -11.18; Mo -3.25 3.91 11.36; Mo 3.91 -3.25 -11.37; Mo -4.55 -2.76 11.37; Mo -2.76 -4.55 -11.38; Mo -0.17 0.01 12.70; Mo 0.02 -0.17 -12.71; Mo 2.33 1.13 12.70; Mo 1.13 2.33 -12.71; Mo 0.16 -2.84 13.09; Mo -2.98 -1.00 13.09; Mo -2.65 -3.85 12.70; Mo -3.85 -2.66 -12.71; Mo 2.00 3.98 13.09; Mo -4.82 2.14 13.09; Mo -5.15 5.00 12.70; Mo 5.00 -5.15 -12.71"}, "run_times": ["relaxations with the learned potential PET-MAD, which propose the guest's sites, 3 runs (128 to 164 atoms): 99 to 188 s each on 16 vCPUs (AMD EPYC, Intel Xeon).", "r²SCAN relaxation, 4 runs (128 to 129 atoms): 177 to 800 s each on 8 vCPUs (AMD EPYC).", "r²SCAN single point, with a search for lower electronic states, in the DFT code, 9 runs (128 to 164 atoms): 340 to 2,984 s each on 16 vCPUs (AMD EPYC, Intel Xeon).", "r²SCAN single point, with a search for lower electronic states, in the DFT code, 2 runs (128 to 164 atoms): 35 to 82 s each on one H200.", "PBEsol stresses of the perfect crystal, for its lattice, in the DFT code (1 atoms): 5 s on 16 vCPUs (AMD EPYC).", "PBEsol single point, with a search for lower electronic states, in the DFT code, 5 runs (128 to 164 atoms): 21 to 37 s each on one H200.", "RPBE stresses of the perfect crystal, for its lattice, in the DFT code (1 atoms): 4 s on 16 vCPUs (AMD EPYC).", "RPBE single point, with a search for lower electronic states, in the DFT code, 4 runs (128 to 164 atoms): 19 to 36 s each on one H200.", "RPBE single point, with a search for lower electronic states, in the DFT code (128 atoms): 17 s on one H100.", "r²SCAN relaxation, 17 runs (164 atoms): 361 to 2,338 s each on 16 vCPUs (AMD EPYC, Intel Xeon, Intel Xeon 6975P-C, Intel Xeon Platinum 8488C).", "r²SCAN relaxation (164 atoms): 37 s on one H200.", "r²SCAN single point, with a search for lower electronic states, in the DFT code, 2 runs (164 atoms): 95 to 100 s each on one H100.", "PBEsol single point, with a search for lower electronic states, in the DFT code (164 atoms): 1,047 s on 16 vCPUs (Intel Xeon).", "RPBE single point, with a search for lower electronic states, in the DFT code (164 atoms): 1,451 s on 16 vCPUs (Intel Xeon)."]}